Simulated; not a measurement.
{"material": "P2₁/c Ba₂Bi₂O₅(100) on P-3m1 CaZn₂As₂(10-11)", "family": "junctions of semiconductors and insulators", "design": {"substrate": "CaZn2As2", "film": "Ba2Bi2O5", "fit": 1}, "method": "One abrupt interface between two stoichiometric slabs in vacuum, at 0 K, with the film strained to the substrate. Indices are on the axes of each space group's standard setting. Each crystal was relaxed beforehand in r²SCAN+rVV10 in VASP. The learned potential PET-MAD ranked its faces and endings, and with D3 chose the arrangement, and but for magnetic metals and some other magnets set the film's thinning and inner displacements and each slab's far face, which DFT holds as they are. r²SCAN+rVV10 in our DFT code (PAW, 480 eV, dipole correction) relaxed up to 6 Å on each side of the interface, and the same atoms of each slab alone, for up to three pairs of endings. The values are those of the pair with the highest work of separation less the cost of its two cuts, which is the potential's less what the bare slabs gain in DFT. Band edges are those of the unstrained bulk crystals in HSE06, plus any spin–orbit shift from r²SCAN in VASP, lined up by the atoms' potentials in each slab's middle, and followed to the interface along any field there.", "check_against_measurements": {"summary": "The valence offsets were compared with published measurements on 103 pairs, whatever face was measured, and the conduction offsets on 40, many of them derived from measured gaps. They were 0.91 and 0.93 eV off (root mean square). Half of the valence offsets were within 0.38 eV, but 19 missed by over 1 eV, and the worst by 3.9 eV. Sorted afterwards, those with a face that is said to be made neutral by a partly filled plane, or with a warning of a field, did no better than predicting no change, and those with a gap of over 6 eV were about 1.2 eV off. The work and the dipole are unchecked. About a fifth of the library was added after this comparison: most of its magnets, ordered alloys and semimetals, every crystal of over 24 atoms, and those with Pr, Nd or a noble gas.", "properties": {"valence offset": {"bar": "missed, with a mean error in a change of 0.92 eV, against a bar of 0.35 and 1.76 for predicting no change", "least_change_taken_as_resolved": "0.95 eV"}, "conduction offset": {"bar": "missed, with a mean error in a change of 0.70 eV, against a bar of 0.35 and 1.42 for predicting no change", "least_change_taken_as_resolved": "0.95 eV"}}}, "warnings": ["Nothing tests how far the two crystals would react in time, or whether this interface could be grown. Other faces, endings or oxygen contents can give very different values."], "caution": "Some of these results are doubtful; see the notes after them.", "substrate": {"formula": "CaZn2As2", "space_group": "P-3m1", "lattice_lengths_A": [4.134, 4.134, 6.963], "face": "(10-11)", "cells_in_the_ending": 1, "outer_planes_before_relaxing": "Zn, CaAs at 0.8 Å, As at 1.2 Å, Zn at 1.9 Å", "on_the_relaxed_bare_face": "each element's outermost atom lies at a depth of 0.0 Å for Zn, 0.1 Å for As and 0.4 Å for Ca", "hse06_gap_eV": 1.21, "r2scan_rvv10_gap_without_spin_orbit_coupling_eV": 0.89, "spin_orbit_coupling_included": true, "bare_ionisation_energy_eV": 3.99, "bare_electron_affinity_eV": 2.78}, "film": {"formula": "Ba2Bi2O5", "space_group": "P2_1/c", "lattice_lengths_A": [7.339, 7.543, 6.07], "face": "(100)", "cells_in_the_ending": 1, "outer_planes_before_relaxing": "O, Bi₂ at 0.9 Å, O₄ at 2.2 Å, Ba₂ at 2.6 Å (the cut goes through a plane of O₂, and leaves it partly filled, with O)", "on_the_relaxed_bare_face": "each element's outermost atom lies at a depth of 0.0 Å for O, 0.4 Å for Bi and 2.1 Å for Ba", "note": "The lattice lengths are the unstrained crystal's, and the bare levels the strained film's.", "hse06_gap_eV": 2.73, "r2scan_rvv10_gap_without_spin_orbit_coupling_eV": 2.18, "spin_orbit_coupling_included": true, "bare_ionisation_energy_eV": 5.35, "bare_electron_affinity_eV": 2.62}, "fit": "2 cells of Ba₂Bi₂O₅(100) on 3 of CaZn₂As₂(10-11), with [01-1] along [1-10-1], in 97.1 Å² and 213 atoms; the film is strained by +3.8% and +2.1% in the plane and −1.4% along its normal", "values": {"valence_offset_eV": -1.95, "conduction_offset_eV": -0.43, "work_of_separation_J_per_m2": 0.66, "shortest_distance_across_A": 2.2, "interface_dipole_eV": -0.59, "alignment": "staggered (type II), with the lower conduction edge in Ba₂Bi₂O₅ and the higher valence edge in CaZn₂As₂"}, "standard_errors": {}, "definitions": {"valence_offset_eV": "The film's valence edge less the substrate's.", "conduction_offset_eV": "The film's conduction edge less the substrate's.", "work_of_separation_J_per_m2": "The energy to part the interface into two relaxed slabs, with the film still strained.", "shortest_distance_across_A": "The shortest distance between an atom of the substrate and one of the film.", "interface_dipole_eV": "How far joining raises the film's levels against the substrate's, from where a common vacuum level puts them."}, "search": ["the learned potential PET-MAD, with D3's dispersion, relaxed 32 placings, and has a work of separation of 0.73 J/m² for this one", "CaZn₂As₂ ends, before relaxing and in one cell of its face, in Zn, CaAs at 0.8 Å, As at 1.2 Å, Zn at 1.9 Å", "Ba₂Bi₂O₅ ends, before relaxing and in one cell of its face, in O, Bi₂ at 0.9 Å, O₄ at 2.2 Å, Ba₂ at 2.6 Å (the cut goes through a plane of O₂, and leaves it partly filled, with O)"], "other_endings": [], "bonding": "shortest distance across 2.20 Å (O–Ca, the film's atom first); contacts within 1.17 times their covalent radii and 0.7 Å of both atoms' shortest: O–Ca 2.1 per nm² at 2.20–2.22 Å, Bi–Ca 1.0 per nm² at 3.40 Å", "structure": {"cell_A": [[-6.2, -7.829, 0.0], [6.2, -7.829, 0.0], [0.0, 0.0, 56.0]], "symbols": "Zn As Ca As Zn Zn As Ca As Zn Zn As Ca As Zn Zn As Ca As Zn Zn As Ca As Zn Zn As Ca As Zn Zn As Ca As Zn Zn As Ca As Zn Zn As Ca As Zn Zn As Ca As Zn Zn As Ca As Zn Zn As Ca As Zn Zn As Ca As Zn Zn As Ca As Zn Zn As Ca As Zn Zn As Ca As Zn Zn As Ca As Zn Zn As Ca As Zn Zn As Ca As Zn Zn As Ca As Zn Zn As Ca As Zn O Bi Bi O O O O Ba Ba Ba Ba O O O O Bi Bi O O Bi Bi O O O O Ba Ba Ba Ba O O O O Bi Bi O O Bi Bi O O O O Ba Ba Ba Ba O O O O Bi Bi O O Bi Bi O O O O Ba Ba Ba Ba O O O O Bi Bi O O Bi Bi O O O O Ba Ba Ba Ba O O O O Bi Bi O O Bi Bi O O O O Ba Ba Ba Ba O O O O Bi Bi O", "substrate_atoms": 105, "positions_from_the_learned_potential_A": [[-2.07, -5.39, 6.72], [-0.0, -4.12, 6.84], [4.12, -9.84, 7.16], [-2.08, -7.73, 7.28], [-0.01, -6.6, 8.19], [0.0, -3.77, 9.34], [4.13, -10.34, 10.07], [-0.0, -0.36, 10.31], [-0.0, -6.04, 10.59], [-2.07, -4.8, 11.25], [4.13, -9.93, 12.55], [0.0, -0.87, 13.25], [0.0, -6.55, 13.49], [-2.07, -4.4, 13.73], [0.0, -3.17, 14.44], [-0.0, -0.46, 15.73], [0.0, -7.06, 16.44], [-2.07, -4.91, 16.67], [-0.0, -2.76, 16.91], [4.13, -9.36, 17.62], [-0.0, -6.65, 18.91], [-2.07, -5.42, 19.62], [0.0, -3.27, 19.86], [4.13, -8.95, 20.1], [-2.07, -7.72, 20.8], [-2.07, -5.02, 22.1], [0.01, -3.76, 22.74], [4.15, -9.45, 23.03], [-2.06, -7.3, 23.31], [-0.02, -6.04, 23.99], [0.01, -3.21, 25.14], [4.09, -9.99, 25.99], [-1.89, -7.86, 26.47], [0.03, -5.64, 26.49], [-2.1, -4.49, 26.61], [2.06, -5.39, 6.72], [-2.07, -11.95, 6.84], [-4.14, -9.84, 7.16], [2.06, -7.73, 7.28], [4.13, -6.6, 8.19], [-2.07, -11.6, 9.34], [-4.14, -10.34, 10.07], [-2.07, -8.19, 10.31], [4.13, -6.04, 10.59], [2.07, -4.8, 11.25], [-4.13, -9.93, 12.55], [-2.07, -8.7, 13.25], [4.13, -6.55, 13.49], [2.07, -4.4, 13.73], [-2.07, -11.0, 14.44], [-2.07, -8.29, 15.73], [4.13, -7.06, 16.44], [2.07, -4.91, 16.67], [-2.07, -10.59, 16.91], [-4.13, -9.36, 17.62], [4.13, -6.65, 18.91], [2.07, -5.42, 19.62], [-2.07, -11.1, 19.86], [-4.13, -8.95, 20.1], [2.07, -7.72, 20.8], [2.07, -5.02, 22.1], [-2.08, -11.6, 22.76], [-4.14, -9.41, 23.06], [2.07, -7.29, 23.26], [4.15, -6.04, 24.05], [-2.07, -11.02, 25.15], [-4.14, -9.88, 26.03], [2.04, -7.79, 26.07], [4.08, -5.66, 26.57], [2.06, -4.37, 26.61], [-0.0, -13.22, 6.72], [2.06, -11.95, 6.84], [-0.01, -9.84, 7.16], [-0.01, -15.56, 7.28], [-4.14, -6.6, 8.19], [2.07, -11.6, 9.34], [-0.0, -10.34, 10.07], [2.06, -8.19, 10.31], [-4.14, -6.04, 10.59], [0.0, -12.63, 11.25], [-0.0, -9.93, 12.55], [2.07, -8.7, 13.25], [-4.13, -6.55, 13.49], [-0.0, -12.23, 13.73], [2.07, -11.0, 14.44], [2.07, -8.29, 15.73], [-4.13, -7.06, 16.44], [0.0, -12.74, 16.67], [2.07, -10.59, 16.91], [0.0, -9.36, 17.62], [-4.13, -6.65, 18.91], [0.0, -13.25, 19.62], [2.07, -11.1, 19.86], [-0.0, -8.95, 20.1], [0.0, -15.55, 20.8], [-0.0, -12.85, 22.1], [2.07, -11.64, 22.72], [-0.0, -9.45, 23.0], [-0.01, -15.12, 23.33], [-4.14, -6.12, 24.09], [2.08, -11.13, 25.09], [0.08, -9.97, 25.92], [6.06, -7.88, 26.71], [-4.14, -5.77, 26.63], [0.02, -12.31, 26.6], [-2.55, -4.45, 49.28], [2.79, -6.59, 48.74], [-0.54, -12.64, 48.91], [-0.46, -3.29, 47.51], [2.61, -8.39, 47.53], [4.72, -6.35, 47.7], [1.55, -13.49, 47.36], [2.91, -10.97, 47.17], [-0.07, -0.7, 47.05], [-0.05, -12.4, 45.25], [3.03, -7.18, 45.22], [4.56, -9.6, 44.78], [1.44, -2.12, 44.84], [3.35, -4.55, 44.9], [0.16, -15.02, 44.84], [0.3, -0.96, 43.53], [3.4, -10.83, 43.53], [-0.95, -3.94, 42.61], [2.16, -7.85, 42.62], [4.02, -6.92, 41.7], [0.91, -12.7, 41.7], [1.04, -3.28, 40.38], [4.14, -8.51, 40.38], [-0.27, -13.84, 40.39], [2.83, -5.77, 40.4], [-1.84, -3.31, 40.01], [-4.94, -8.47, 40.01], [1.33, -12.39, 38.1], [4.44, -7.23, 38.1], [-0.23, -1.86, 37.72], [2.86, -9.93, 37.72], [-1.54, -12.43, 37.73], [-4.65, -7.19, 37.73], [-4.52, -8.79, 36.42], [-1.42, -3.0, 36.41], [0.43, -3.94, 35.5], [3.54, -7.85, 35.5], [5.4, -6.92, 34.58], [2.29, -4.87, 34.59], [2.38, -11.12, 33.21], [5.44, -8.48, 33.22], [1.14, -13.89, 33.31], [4.25, -5.68, 33.32], [-0.43, -3.29, 32.91], [2.62, -8.46, 32.87], [2.63, -4.65, 31.06], [-0.24, -14.88, 31.02], [1.0, -1.98, 30.83], [4.07, -10.2, 30.32], [0.05, -12.25, 30.64], [3.24, -7.18, 30.66], [3.23, -8.61, 29.18], [-0.23, -2.85, 29.37], [5.35, -8.26, 28.74], [-2.55, -12.27, 49.28], [-3.41, -6.59, 48.74], [-0.54, -4.81, 48.91], [-0.46, -11.12, 47.51], [-3.59, -8.39, 47.53], [-1.48, -6.35, 47.7], [1.55, -5.66, 47.36], [-3.29, -10.97, 47.17], [-0.07, -8.53, 47.05], [-0.05, -4.57, 45.25], [-3.17, -7.18, 45.22], [-1.64, -9.6, 44.78], [1.44, -9.95, 44.84], [-2.85, -4.55, 44.9], [0.16, -7.19, 44.84], [0.3, -8.79, 43.53], [-2.8, -10.83, 43.53], [-0.95, -11.77, 42.61], [-4.04, -7.85, 42.62], [-2.18, -6.92, 41.7], [0.91, -4.87, 41.7], [1.04, -11.11, 40.38], [-2.06, -8.51, 40.38], [-0.27, -6.01, 40.39], [-3.37, -5.77, 40.4], [-1.84, -11.14, 40.01], [1.26, -8.47, 40.01], [1.33, -4.56, 38.1], [-1.76, -7.23, 38.1], [-0.23, -9.69, 37.72], [-3.34, -9.93, 37.72], [-1.54, -4.6, 37.73], [1.55, -7.19, 37.73], [1.68, -8.79, 36.42], [-1.42, -10.83, 36.41], [0.43, -11.77, 35.5], [-2.66, -7.85, 35.5], [-0.8, -6.92, 34.58], [2.29, -12.7, 34.59], [2.44, -3.29, 33.27], [-0.73, -8.46, 33.2], [1.16, -6.01, 33.23], [-1.97, -5.7, 33.33], [-0.47, -11.12, 32.95], [-3.55, -8.51, 32.98], [-3.51, -4.62, 30.99], [-0.5, -7.15, 30.83], [1.07, -9.41, 30.42], [-2.12, -10.17, 30.58], [-0.19, -4.6, 30.56], [-3.32, -7.24, 30.72], [-3.39, -8.83, 29.39], [-0.32, -10.57, 29.38], [-1.48, -8.29, 28.58]], "relaxed_positions_A": [[-2.07, -5.39, 6.72], [-0.0, -4.12, 6.84], [4.12, -9.84, 7.16], [-2.08, -7.73, 7.28], [-0.01, -6.6, 8.19], [0.0, -3.77, 9.34], [4.13, -10.34, 10.07], [-0.0, -0.36, 10.31], [-0.0, -6.04, 10.59], [-2.07, -4.8, 11.25], [4.13, -9.93, 12.55], [0.0, -0.87, 13.25], [0.0, -6.55, 13.49], [-2.07, -4.4, 13.73], [0.0, -3.17, 14.44], [0.0, -0.46, 15.73], [0.0, -7.06, 16.44], [-2.07, -4.91, 16.67], [0.0, -2.76, 16.91], [4.13, -9.36, 17.62], [0.0, -6.65, 18.91], [-2.07, -5.42, 19.62], [0.0, -3.27, 19.86], [4.13, -8.95, 20.1], [-2.07, -7.72, 20.8], [-2.07, -5.02, 22.1], [0.01, -3.78, 22.78], [4.16, -9.45, 23.03], [-2.06, -7.3, 23.32], [-0.0, -6.05, 24.03], [0.02, -3.22, 25.18], [4.1, -10.02, 26.03], [-1.86, -7.87, 26.45], [0.06, -5.68, 26.56], [-2.08, -4.52, 26.65], [2.06, -5.39, 6.72], [-2.07, -11.95, 6.84], [-4.14, -9.84, 7.16], [2.06, -7.73, 7.28], [4.13, -6.6, 8.19], [-2.07, -11.6, 9.34], [-4.14, -10.34, 10.07], [-2.07, -8.19, 10.31], [4.13, -6.04, 10.59], [2.07, -4.8, 11.25], [-4.13, -9.93, 12.55], [-2.07, -8.7, 13.25], [4.13, -6.55, 13.49], [2.07, -4.4, 13.73], [-2.07, -11.0, 14.44], [-2.07, -8.29, 15.73], [4.13, -7.06, 16.44], [2.07, -4.91, 16.67], [-2.07, -10.59, 16.91], [-4.13, -9.36, 17.62], [4.13, -6.65, 18.91], [2.07, -5.42, 19.62], [-2.07, -11.1, 19.86], [-4.13, -8.95, 20.1], [2.07, -7.72, 20.8], [2.07, -5.02, 22.1], [-2.08, -11.62, 22.78], [-4.13, -9.42, 23.06], [2.08, -7.29, 23.26], [4.16, -6.06, 24.04], [-2.06, -11.04, 25.18], [-4.12, -9.9, 26.08], [2.05, -7.81, 26.05], [4.11, -5.69, 26.58], [2.09, -4.4, 26.62], [-0.0, -13.22, 6.72], [2.06, -11.95, 6.84], [-0.01, -9.84, 7.16], [-0.01, -15.56, 7.28], [-4.14, -6.6, 8.19], [2.07, -11.6, 9.34], [-0.0, -10.34, 10.07], [2.06, -8.19, 10.31], [-4.14, -6.04, 10.59], [0.0, -12.63, 11.25], [0.0, -9.93, 12.55], [2.07, -8.7, 13.25], [-4.13, -6.55, 13.49], [0.0, -12.23, 13.73], [2.07, -11.0, 14.44], [2.07, -8.29, 15.73], [-4.13, -7.06, 16.44], [0.0, -12.74, 16.67], [2.07, -10.59, 16.91], [0.0, -9.36, 17.62], [-4.13, -6.65, 18.91], [0.0, -13.25, 19.62], [2.07, -11.1, 19.86], [0.0, -8.95, 20.1], [0.0, -15.55, 20.8], [0.0, -12.85, 22.1], [2.08, -11.66, 22.76], [-0.0, -9.46, 23.0], [0.0, -15.13, 23.34], [-4.13, -6.14, 24.14], [2.1, -11.14, 25.11], [0.09, -10.01, 25.94], [6.07, -7.89, 26.67], [-4.12, -5.81, 26.71], [0.05, -12.35, 26.57], [-2.59, -4.42, 49.25], [2.74, -6.56, 48.71], [-0.59, -12.61, 48.88], [-0.51, -3.26, 47.48], [2.56, -8.36, 47.5], [4.67, -6.32, 47.67], [1.5, -13.46, 47.34], [2.86, -10.94, 47.14], [-0.11, -0.67, 47.02], [-0.09, -12.37, 45.22], [2.98, -7.15, 45.19], [4.51, -9.57, 44.75], [1.39, -2.09, 44.82], [3.31, -4.52, 44.87], [0.11, -14.99, 44.81], [0.25, -0.93, 43.5], [3.36, -10.8, 43.5], [-0.99, -3.91, 42.58], [2.11, -7.82, 42.59], [3.97, -6.89, 41.67], [0.86, -12.67, 41.67], [1.0, -3.25, 40.35], [4.09, -8.48, 40.35], [-0.32, -13.81, 40.36], [2.78, -5.74, 40.37], [-1.89, -3.28, 39.98], [-4.98, -8.45, 39.98], [1.28, -12.36, 38.08], [4.39, -7.2, 38.07], [-0.28, -1.83, 37.69], [2.82, -9.9, 37.69], [-1.59, -12.4, 37.71], [-4.7, -7.16, 37.71], [-4.57, -8.76, 36.39], [-1.46, -2.97, 36.39], [0.39, -3.91, 35.47], [3.49, -7.82, 35.47], [5.35, -6.89, 34.55], [2.24, -4.84, 34.56], [2.34, -11.1, 33.2], [5.39, -8.44, 33.19], [1.08, -13.86, 33.29], [4.19, -5.65, 33.31], [-0.48, -3.25, 32.89], [2.58, -8.43, 32.82], [2.58, -4.6, 31.04], [-0.28, -14.83, 30.98], [0.96, -1.92, 30.82], [4.04, -10.15, 30.33], [0.01, -12.2, 30.64], [3.23, -7.13, 30.64], [3.21, -8.56, 29.15], [-0.27, -2.8, 29.36], [5.33, -8.27, 28.73], [-2.59, -12.25, 49.25], [-3.46, -6.56, 48.71], [-0.59, -4.78, 48.88], [-0.51, -11.09, 47.48], [-3.64, -8.36, 47.5], [-1.53, -6.32, 47.67], [1.5, -5.63, 47.34], [-3.34, -10.94, 47.14], [-0.11, -8.5, 47.02], [-0.09, -4.54, 45.22], [-3.22, -7.15, 45.19], [-1.69, -9.57, 44.75], [1.39, -9.92, 44.82], [-2.89, -4.52, 44.87], [0.11, -7.16, 44.81], [0.25, -8.76, 43.5], [-2.84, -10.8, 43.5], [-0.99, -11.74, 42.58], [-4.09, -7.82, 42.59], [-2.23, -6.89, 41.67], [0.86, -4.84, 41.67], [1.0, -11.08, 40.35], [-2.11, -8.48, 40.35], [-0.32, -5.98, 40.36], [-3.42, -5.74, 40.37], [-1.89, -11.11, 39.98], [1.22, -8.45, 39.98], [1.28, -4.53, 38.08], [-1.81, -7.2, 38.07], [-0.28, -9.66, 37.69], [-3.38, -9.9, 37.69], [-1.59, -4.57, 37.71], [1.5, -7.16, 37.71], [1.63, -8.76, 36.39], [-1.46, -10.8, 36.39], [0.39, -11.74, 35.47], [-2.71, -7.82, 35.47], [-0.85, -6.89, 34.55], [2.24, -12.67, 34.56], [2.39, -3.26, 33.26], [-0.77, -8.43, 33.18], [1.11, -5.99, 33.22], [-2.03, -5.68, 33.32], [-0.5, -11.08, 32.92], [-3.6, -8.49, 32.93], [-3.55, -4.56, 30.95], [-0.54, -7.1, 30.81], [1.03, -9.36, 30.44], [-2.19, -10.1, 30.6], [-0.22, -4.54, 30.6], [-3.33, -7.17, 30.71], [-3.42, -8.76, 29.37], [-0.38, -10.49, 29.37], [-1.49, -8.3, 28.58]], "largest_force_eV_per_A": 0.041}, "notes_on_the_results": {"warnings": ["Ba₂Bi₂O₅'s bare levels, and so the dipole, are those of its partly filled plane, and may be far from a real surface's. So may the line-up, where the crystals hardly bond."]}, "run_times": ["structure search with the learned potential PET-MAD and D3 (213 atoms): 334 s on 16 vCPUs (AMD EPYC).", "r²SCAN+rVV10 potentials and edges of a bulk crystal in our DFT code, 2 runs (5 to 18 atoms): 8 to 12 s each on 16 vCPUs (Intel Xeon).", "HSE06 band edges of a bulk crystal in our DFT code (5 atoms): 12 s on 16 vCPUs (Intel Xeon).", "HSE06 band edges of a bulk crystal in our DFT code (18 atoms): 12 s on 60 vCPUs (AMD EPYC).", "r²SCAN+rVV10 relaxation of a slab in our DFT code, 3 runs (105 to 213 atoms): 68 to 1,096 s each on 16 vCPUs (AMD EPYC, Intel Xeon).", "r²SCAN+rVV10 single point of a slab in our DFT code, 3 runs (105 to 213 atoms): 55 to 406 s each on 16 vCPUs (Intel Xeon)."]}